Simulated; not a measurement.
{"formula": "Zr2MnIr3", "space_group": "R-3m", "property": "plasma frequency and Fermi velocity", "method": {"name": "r²SCAN", "program": "The DFT code and BoltzTraP2 26.3.1", "known_error": "In our tests on 28 metals, its plasma frequencies missed the measured ones by 13% in the median and were mostly too high, most of all in the magnets Fe and FeSn, at 1.7 and 2.6 times the measured."}, "notes": ["BoltzTraP2 interpolated the bands from 2121 irreducible k-points. The sums over the Fermi surface are at 300 K, without spin–orbit coupling, averaged over magnetic domains. The plasma frequency is Drude's, unscreened. All electrons are taken to have one mean free path λ, which isn't calculated. Correlations that make electrons heavier are left out.", "These are the figures of the magnetic order that is given, and can change much with that order.", "The remaining notes are on the crystal's structure and ground state.", "r²SCAN can give a metal moments that are too large, or that the real one lacks, and can choose the wrong order."], "structure": {"cell": {"a": 5.335, "c": 12.042}, "sites": [["Zr", "6c", 0, 0, 0.3726], ["Mn", "3a", 0, 0, 0], ["Ir", "9d", 0.5, 0, 0.5]], "relaxed_in": "r²SCAN", "starting_structure": "a guess, made by putting other elements into another crystal's structure, and relaxing or resizing it with learned potentials"}, "values": {"plasma_frequency_eV": 2.79, "rms_fermi_velocity_1e5_m_per_s": 2.43, "resistivity_times_mean_free_path_1e-16_ohm_m2": 17.3, "lowest_plasma_frequency_eV": 2.62, "highest_plasma_frequency_eV": 3.09, "resistivity_times_mean_free_path_along_best_axis_1e-16_ohm_m2": 15.1, "resistivity_times_mean_free_path_along_worst_axis_1e-16_ohm_m2": 18.6}, "ground_state": {"method": "r²SCAN", "program": "dft", "energy_above_hull_meV_per_atom": 46, "magnetic_order": "antiferromagnetic"}, "notes_on_the_results": {"notes": ["The plasma frequency is 2.62 eV in the ab plane and 3.09 along c, with a root mean square of 2.79. On their own k-mesh, these sums have 0.83 states per eV and atom at the Fermi level.", "The resistivity times λ is 18.6 × 10⁻¹⁶ Ω m² in the ab plane and 15.1 along c, with a harmonic mean of 17.3."]}, "run_times": {"this_property": ["r²SCAN single point with band energies, 11 runs (12 atoms, 500 k-points, spin-polarised): from 40 s (bands at 115 k-points) to 70 s (bands at 388 k-points) on 16 vCPUs (AMD EPYC), summing to 11 min.", "BoltzTraP2, band interpolation and Boltzmann transport, 4 runs (12 atoms, 14 bands): from 5 s (115 irreducible k-points) to 21 s (2,121 irreducible k-points) on 4 vCPUs (Intel Xeon), summing to 40 s.", "Together these used 3.0 vCPU-hours."]}}